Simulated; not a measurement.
{"material": "P6₃/mmc C(0001) on Fm-3m PbS(100)", "family": "metals on semiconductors and insulators", "design": {"substrate": "PbS", "film": "C P6_3/mmc", "fit": 1}, "method": "One abrupt interface between two stoichiometric slabs in vacuum, at 0 K, with the film strained to the substrate. Indices are on the axes of each space group's standard setting. Each crystal was relaxed beforehand in r²SCAN+rVV10 in VASP. The learned potential PET-MAD ranked its faces and endings, and with D3 chose the arrangement, and but for magnetic metals and some other magnets set the film's thinning and inner displacements and each slab's far face, which DFT holds as they are. r²SCAN+rVV10 in our DFT code (PAW, 480 eV, dipole correction) relaxed up to 6 Å on each side of the interface, and the same atoms of each slab alone, for up to three pairs of endings. The values are those of the pair with the highest work of separation less the cost of its two cuts, which is the potential's less what the bare slabs gain in DFT. Band edges are those of the unstrained bulk crystals in HSE06, plus any spin–orbit shift, lined up by the atoms' potentials in each slab's middle, and followed to the interface along any field there. The spin–orbit shifts of PbS are HSE06's own, on that build. They're how far the whole zone's edges move, against the mean potential, when the coupling is turned on.", "check_against_measurements": {"summary": "The barriers were compared with published measurements on 249 pairs, whatever face was measured and with a pair's two barriers related by its measured gap, and were 0.45 eV off for electrons and 0.53 for holes (root mean square), with the largest misses on wide gaps. Their differences between two substrates under one metal beat predicting none, though for electrons only narrowly without the gaps of over 5 eV, but those between two metals on one substrate didn't: they were 0.44 eV off against 0.38, though 70% of those measured at 0.2 eV or more had the right sign. The works were compared with those of 62 pairs, mostly from liquid drops on ceramics or glass and then raised by 28% (the median by which the solid metals' calculated surface energies exceed their liquids' measured surface tensions), and were 0.76 J/m² too high on average, most of all on nitrides, SiC and diamond, and their differences were worse than predicting none (1.04 against 0.54 J/m²). The dipole is unchecked. Where two metals' barriers were calculated to differ by 0.65 eV or more, the measured difference was typically a third of that, so a ranking of metals is the calculation's, and may not hold in real contacts. The 25 electron barriers that were calculated at 0.6 eV or less, with 1.5 eV or more for holes, were 0.5 eV too low on average. About a fifth of the library was added after this comparison: most of its magnets, ordered alloys and semimetals, every crystal of over 24 atoms, and those with Pr, Nd or a noble gas. Eleven electron barriers with those metals, seven of them Cr's, were then 0.77 eV off, or 0.43 without Cr on BN, which was 2.2 eV too low. Three more were stopped unfinished.", "properties": {"electron barrier": {"bar": "missed, with an error in a change of substrate of 0.63 eV, against a bar of 0.40 and 1.31 for predicting no change", "least_change_taken_as_resolved": "0.65 eV"}, "hole barrier": {"bar": "missed, with an error in a change of substrate of 0.80 eV, against a bar of 0.40 and 1.71 for predicting no change", "least_change_taken_as_resolved": "0.8 eV"}}, "failed": {"a barrier's change between two metals on one substrate": "an error of 0.44 eV, against a bar of 0.40 and 0.38 for predicting no change", "work of separation": "an error in a change of 1.04 J/m², against a bar of 0.45 and 0.54 for predicting no change"}}, "known_limit": "Against measurements of liquid metals on crystals with a gap, this method's works of separation did worse than predicting no change. They are those of ideal, clean faces, and can be many times the measured ones, above all on diamond, SiC and nitrides. Our DFT code often warns that a k-mesh, which is shifted off Γ, lacks the crystal's symmetry. For 107 bulk crystals with that warning, the HSE06 gaps were within 0.1 eV of VASP's. Its effect on the slabs is untested.", "warnings": ["Nothing tests how far the two crystals would react in time, or whether this interface could be grown. Other faces, endings or oxygen contents can give very different values."], "caution": "Some of these results are doubtful; see the notes after them.", "substrate": {"formula": "PbS", "space_group": "Fm-3m", "lattice_lengths_A": [5.944, 5.944, 5.944], "face": "(100)", "cells_in_the_ending": 1, "outer_planes_before_relaxing": "PbS, PbS at 3.0 Å", "on_the_relaxed_bare_face": "each element's outermost atom lies at a depth of 0.0 Å for Pb and 0.0 Å for S", "hse06_gap_eV": 0.3, "r2scan_rvv10_gap_without_spin_orbit_coupling_eV": 0.59, "spin_orbit_coupling_included": true, "bare_ionisation_energy_eV": 4.4, "bare_electron_affinity_eV": 4.1}, "film": {"formula": "C", "space_group": "P6_3/mmc", "lattice_lengths_A": [2.456, 2.456, 6.64], "face": "(0001)", "cells_in_the_ending": 1, "outer_planes_before_relaxing": "C₂, C₂ at 3.3 Å", "note": "The lattice lengths are the unstrained crystal's, and the bare levels the strained film's.", "bare_work_function_eV": 4.35}, "fit": "10 cells of C(0001) on 3 of PbS(100), with [1-100] along [011], in 53.0 Å² and 128 atoms; the film is strained by +2.7% and −1.2% in the plane and +0.3% along its normal", "values": {"electron_barrier_eV": 0.29, "hole_barrier_eV": 0.01, "work_of_separation_J_per_m2": 0.36, "shortest_distance_across_A": 3.53, "interface_dipole_eV": -0.04}, "standard_errors": {"electron_barrier_eV": 0.2, "hole_barrier_eV": 0.2, "interface_dipole_eV": 0.2}, "definitions": {"electron_barrier_eV": "The substrate's conduction edge less the Fermi level.", "hole_barrier_eV": "The Fermi level less the substrate's valence edge.", "work_of_separation_J_per_m2": "The energy to part the interface into two relaxed slabs, with the film still strained.", "shortest_distance_across_A": "The shortest distance between an atom of the substrate and one of the film.", "interface_dipole_eV": "How far joining raises the film's levels against the substrate's, from where a common vacuum level puts them.", "standard_errors": "Rough allowances for tied endings, a field in a slab, charge in r²SCAN's bands or a semimetal's gap on the k-mesh. They aren't statistical, and leave out the method's own error."}, "search": ["the learned potential PET-MAD, with D3's dispersion, relaxed 32 placings, and has a work of separation of 0.28 J/m² for this one", "PbS ends, before relaxing and in one cell of its face, in PbS, PbS at 3.0 Å", "C ends, before relaxing and in one cell of its face, in C₂, C₂ at 3.3 Å"], "other_endings": [], "bonding": "shortest distance across 3.53 Å (C–Pb, the film's atom first); contacts within 1.17 times their covalent radii and 0.7 Å of both atoms' shortest: none", "structure": {"cell_A": [[4.203, 0.0, 0.0], [0.0, 12.61, 0.0], [0.0, 0.0, 48.0]], "symbols": "Pb S Pb S Pb S Pb S Pb S Pb S Pb S Pb S Pb S Pb S Pb S Pb S Pb S Pb S Pb S Pb S Pb S Pb S Pb S Pb S Pb S Pb S Pb S Pb S C C C C C C C C C C C C C C C C C C C C C C C C C C C C C C C C C C C C C C C C C C C C C C C C C C C C C C C C C C C C C C C C C C C C C C C C C C C C C C C C", "substrate_atoms": 48, "positions_from_the_learned_potential_A": [[2.11, 2.1, 6.7], [0.01, 0.01, 6.75], [0.0, 12.61, 9.53], [2.11, 2.1, 9.48], [2.1, 2.1, 12.63], [0.0, 0.0, 12.63], [0.0, 0.0, 15.61], [2.1, 2.1, 15.61], [2.1, 2.1, 18.58], [0.0, 0.0, 18.58], [0.0, 0.0, 21.55], [2.1, 2.1, 21.55], [2.09, 2.1, 24.67], [4.2, 12.61, 24.69], [4.18, 12.6, 27.49], [2.1, 2.12, 27.42], [2.11, 6.31, 6.7], [0.01, 4.21, 6.75], [0.0, 4.2, 9.53], [2.11, 6.3, 9.48], [2.1, 6.3, 12.63], [0.0, 4.2, 12.63], [4.2, 4.2, 15.61], [2.1, 6.3, 15.61], [2.1, 6.3, 18.58], [4.2, 4.2, 18.58], [0.0, 4.2, 21.55], [2.1, 6.3, 21.55], [2.09, 6.31, 24.68], [4.2, 4.21, 24.69], [4.18, 4.19, 27.48], [2.1, 6.32, 27.42], [2.11, 10.51, 6.7], [0.01, 8.41, 6.75], [0.0, 8.4, 9.53], [2.11, 10.51, 9.48], [2.1, 10.51, 12.63], [0.0, 8.41, 12.63], [0.0, 8.41, 15.61], [2.1, 10.51, 15.61], [2.1, 10.51, 18.58], [0.0, 8.41, 18.58], [0.0, 8.41, 21.55], [2.1, 10.51, 21.55], [2.09, 10.5, 24.67], [4.2, 8.41, 24.71], [4.17, 8.39, 27.53], [2.1, 10.52, 27.42], [2.75, 3.35, 41.3], [4.16, 3.35, 41.3], [2.71, 3.36, 37.78], [3.41, 4.62, 37.78], [2.75, 3.36, 34.29], [4.16, 3.36, 34.29], [2.7, 3.34, 30.86], [3.39, 4.61, 30.86], [2.75, 5.87, 41.3], [4.16, 5.87, 41.3], [2.71, 5.88, 37.78], [3.41, 7.15, 37.78], [2.75, 5.88, 34.29], [4.16, 5.88, 34.3], [2.7, 5.87, 30.86], [3.39, 7.13, 30.85], [0.65, 4.61, 41.3], [2.06, 4.61, 41.3], [0.61, 4.62, 37.78], [1.31, 5.88, 37.78], [0.65, 4.62, 34.29], [2.05, 4.62, 34.29], [0.6, 4.61, 30.86], [1.29, 5.87, 30.86], [2.75, 8.4, 41.3], [4.16, 8.4, 41.3], [2.71, 8.41, 37.78], [3.41, 9.67, 37.78], [2.75, 8.4, 34.29], [4.16, 8.4, 34.3], [2.7, 8.39, 30.84], [3.39, 9.65, 30.85], [0.65, 7.14, 41.3], [2.06, 7.14, 41.3], [0.61, 7.15, 37.78], [1.31, 8.41, 37.78], [0.65, 7.14, 34.29], [2.05, 7.14, 34.29], [0.59, 7.13, 30.85], [1.29, 8.39, 30.84], [2.75, 10.92, 41.3], [4.16, 10.92, 41.3], [2.71, 10.93, 37.78], [3.41, 12.19, 37.78], [2.75, 10.92, 34.3], [4.16, 10.92, 34.3], [2.7, 10.91, 30.86], [3.39, 12.17, 30.86], [0.65, 9.66, 41.3], [2.06, 9.66, 41.3], [0.61, 9.67, 37.78], [1.31, 10.93, 37.78], [0.65, 9.66, 34.29], [2.05, 9.66, 34.29], [0.59, 9.65, 30.85], [1.29, 10.91, 30.86], [2.75, 0.83, 41.3], [4.16, 0.83, 41.3], [2.71, 0.84, 37.78], [3.41, 2.1, 37.78], [2.75, 0.84, 34.3], [4.16, 0.84, 34.29], [2.7, 0.82, 30.86], [3.39, 2.08, 30.86], [0.65, 12.18, 41.3], [2.06, 12.18, 41.3], [0.61, 12.19, 37.78], [1.31, 0.84, 37.78], [0.65, 12.19, 34.29], [2.05, 12.19, 34.3], [0.6, 12.17, 30.86], [1.29, 0.82, 30.86], [0.65, 2.09, 41.3], [2.06, 2.09, 41.3], [0.61, 2.1, 37.78], [1.31, 3.36, 37.78], [0.65, 2.1, 34.29], [2.05, 2.1, 34.29], [0.59, 2.08, 30.86], [1.29, 3.34, 30.86]], "relaxed_positions_A": [[2.11, 2.1, 6.7], [0.01, 0.01, 6.75], [0.0, 12.61, 9.53], [2.11, 2.1, 9.48], [2.1, 2.1, 12.63], [0.0, 0.0, 12.63], [0.0, 0.0, 15.61], [2.1, 2.1, 15.61], [2.1, 2.1, 18.58], [0.0, 0.0, 18.58], [0.0, 0.0, 21.55], [2.1, 2.1, 21.55], [2.09, 2.1, 24.62], [4.19, 12.61, 24.67], [4.19, 12.61, 27.44], [2.09, 2.1, 27.4], [2.11, 6.31, 6.7], [0.01, 4.21, 6.75], [0.0, 4.2, 9.53], [2.11, 6.3, 9.48], [2.1, 6.3, 12.63], [0.0, 4.2, 12.63], [4.2, 4.2, 15.61], [2.1, 6.3, 15.61], [2.1, 6.3, 18.58], [4.2, 4.2, 18.58], [0.0, 4.2, 21.55], [2.1, 6.3, 21.55], [2.09, 6.31, 24.62], [4.19, 4.21, 24.67], [4.19, 4.19, 27.44], [2.09, 6.31, 27.41], [2.11, 10.51, 6.7], [0.01, 8.41, 6.75], [0.0, 8.4, 9.53], [2.11, 10.51, 9.48], [2.1, 10.51, 12.63], [0.0, 8.41, 12.63], [0.0, 8.41, 15.61], [2.1, 10.51, 15.61], [2.1, 10.51, 18.58], [0.0, 8.41, 18.58], [0.0, 8.41, 21.55], [2.1, 10.51, 21.55], [2.09, 10.5, 24.63], [4.19, 8.41, 24.69], [4.19, 8.41, 27.45], [2.09, 10.51, 27.42], [2.6, 3.34, 41.14], [4.01, 3.34, 41.14], [2.56, 3.35, 37.62], [3.26, 4.61, 37.62], [2.86, 3.35, 34.26], [4.27, 3.35, 34.26], [2.63, 3.35, 30.9], [3.32, 4.61, 30.91], [2.6, 5.86, 41.14], [4.01, 5.86, 41.14], [2.56, 5.87, 37.62], [3.26, 7.14, 37.62], [2.86, 5.87, 34.26], [4.27, 5.87, 34.26], [2.63, 5.88, 30.91], [3.33, 7.13, 30.9], [0.5, 4.6, 41.14], [1.91, 4.6, 41.14], [0.46, 4.61, 37.62], [1.15, 5.87, 37.62], [0.76, 4.61, 34.26], [2.17, 4.61, 34.26], [0.53, 4.61, 30.91], [1.22, 5.87, 30.91], [2.6, 8.39, 41.14], [4.01, 8.39, 41.14], [2.56, 8.4, 37.62], [3.26, 9.66, 37.62], [2.86, 8.4, 34.26], [4.27, 8.4, 34.26], [2.63, 8.39, 30.9], [3.32, 9.66, 30.9], [0.5, 7.13, 41.14], [1.91, 7.13, 41.14], [0.46, 7.14, 37.62], [1.15, 8.4, 37.62], [0.76, 7.14, 34.26], [2.17, 7.14, 34.26], [0.53, 7.13, 30.9], [1.22, 8.4, 30.9], [2.6, 10.91, 41.14], [4.01, 10.91, 41.14], [2.56, 10.92, 37.62], [3.26, 12.18, 37.62], [2.86, 10.92, 34.26], [4.27, 10.92, 34.26], [2.63, 10.92, 30.91], [3.32, 12.18, 30.91], [0.5, 9.65, 41.14], [1.91, 9.65, 41.14], [0.46, 9.66, 37.62], [1.15, 10.92, 37.62], [0.76, 9.66, 34.26], [2.16, 9.66, 34.26], [0.53, 9.66, 30.9], [1.22, 10.92, 30.91], [2.6, 0.82, 41.14], [4.01, 0.82, 41.14], [2.56, 0.83, 37.62], [3.26, 2.09, 37.62], [2.86, 0.83, 34.26], [4.27, 0.83, 34.26], [2.63, 0.83, 30.9], [3.33, 2.09, 30.9], [0.5, 12.17, 41.14], [1.91, 12.17, 41.14], [0.46, 12.18, 37.62], [1.15, 0.83, 37.62], [0.76, 12.18, 34.26], [2.17, 12.18, 34.26], [0.53, 12.18, 30.91], [1.22, 0.83, 30.9], [0.5, 2.08, 41.14], [1.91, 2.08, 41.14], [0.46, 2.09, 37.62], [1.15, 3.35, 37.62], [0.76, 2.09, 34.26], [2.17, 2.09, 34.26], [0.53, 2.09, 30.9], [1.23, 3.35, 30.9]], "largest_force_eV_per_A": 0.131}, "notes_on_the_results": {"warnings": ["Spin–orbit coupling may close or invert PbS's gap, so its edges may be out by a few tenths of an eV.", "The Fermi level has reached r²SCAN's own valence band, whose carriers hold it back, so the barriers are less sure. The edges are read just behind the relaxed atoms.", "C has few states at its Fermi level, which its faces, strain or doping can therefore move, and it's calculated without spin–orbit coupling. On this k-mesh its slab shows a gap of 0.39 eV, within which that level is unsure, and the standard errors allow half of it.", "The comparison with measurements had no search of the whole zone, and took every spin–orbit shift from r²SCAN, so it doesn't test how the edges of PbS are found here."]}, "run_times": ["structure search with the learned potential PET-MAD and D3 (128 atoms): 467 s on 16 vCPUs (AMD EPYC).", "r²SCAN+rVV10 potentials and edges of a bulk crystal in our DFT code (2 atoms): 5 s on 16 vCPUs (AMD EPYC).", "HSE06 band edges of a bulk crystal in our DFT code (2 atoms): 8 s on 16 vCPUs (AMD EPYC).", "r²SCAN+rVV10 relaxation of a slab in our DFT code, 3 runs (48 to 128 atoms): 18 to 325 s each on 16 vCPUs (AMD EPYC).", "r²SCAN+rVV10 single point of a slab in our DFT code (128 atoms): 379 s on 60 vCPUs (Intel Xeon).", "r²SCAN+rVV10 single point of a slab in our DFT code, 2 runs (48 to 80 atoms): 86 to 119 s each on 16 vCPUs (AMD EPYC, Intel Xeon).", "HSE06 band edges of PbS, at listed points and over the zone, in our DFT code (2 atoms): 9 s on 16 vCPUs (AMD EPYC).", "HSE06 band edges of PbS over the zone, without and with spin–orbit coupling, each started from r²SCAN, in our DFT code (2 atoms): 54 s on 16 vCPUs (Intel Xeon)."]}